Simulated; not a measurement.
{"material": "P4/mbm Hf₃Si₂(110) on Pna2₁ CdP₂(100)", "family": "metals on semiconductors and insulators", "design": {"substrate": "CdP2", "film": "Hf3Si2", "fit": 1}, "method": "One abrupt interface between two stoichiometric slabs in vacuum, at 0 K, with the film strained to the substrate. Indices are on the axes of each space group's standard setting. Each crystal was relaxed beforehand in r²SCAN+rVV10 in VASP. The learned potential PET-MAD ranked its faces and endings, and with D3 chose the arrangement, and but for magnetic metals and some other magnets set the film's thinning and inner displacements and each slab's far face, which DFT holds as they are. r²SCAN+rVV10 in our DFT code (PAW, 480 eV, dipole correction) relaxed up to 6 Å on each side of the interface, and the same atoms of each slab alone, for up to three pairs of endings. The values are those of the pair with the highest work of separation less the cost of its two cuts, which is the potential's less what the bare slabs gain in DFT. Band edges are those of the unstrained bulk crystals in HSE06, plus any spin–orbit shift from r²SCAN in VASP, lined up by the atoms' potentials in each slab's middle, and followed to the interface along any field there.", "check_against_measurements": {"summary": "The barriers were compared with published measurements on 249 pairs, whatever face was measured and with a pair's two barriers related by its measured gap, and were 0.45 eV off for electrons and 0.53 for holes (root mean square), with the largest misses on wide gaps. Their differences between two substrates under one metal beat predicting none, though for electrons only narrowly without the gaps of over 5 eV, but those between two metals on one substrate didn't: they were 0.44 eV off against 0.38, though 70% of those measured at 0.2 eV or more had the right sign. The works were compared with those of 62 pairs, mostly from liquid drops on ceramics or glass and then raised by 28% (the median by which the solid metals' calculated surface energies exceed their liquids' measured surface tensions), and were 0.76 J/m² too high on average, most of all on nitrides, SiC and diamond, and their differences were worse than predicting none (1.04 against 0.54 J/m²). The dipole is unchecked. Where two metals' barriers were calculated to differ by 0.65 eV or more, the measured difference was typically a third of that, so a ranking of metals is the calculation's, and may not hold in real contacts. The 25 electron barriers that were calculated at 0.6 eV or less, with 1.5 eV or more for holes, were 0.5 eV too low on average. About a fifth of the library was added after this comparison: most of its magnets, ordered alloys and semimetals, every crystal of over 24 atoms, and those with Pr, Nd or a noble gas. Eleven electron barriers with those metals, seven of them Cr's, were then 0.77 eV off, or 0.43 without Cr on BN, which was 2.2 eV too low. Three more were stopped unfinished.", "properties": {"electron barrier": {"bar": "missed, with an error in a change of substrate of 0.63 eV, against a bar of 0.40 and 1.31 for predicting no change", "least_change_taken_as_resolved": "0.65 eV"}, "hole barrier": {"bar": "missed, with an error in a change of substrate of 0.80 eV, against a bar of 0.40 and 1.71 for predicting no change", "least_change_taken_as_resolved": "0.8 eV"}}, "failed": {"a barrier's change between two metals on one substrate": "an error of 0.44 eV, against a bar of 0.40 and 0.38 for predicting no change", "work of separation": "an error in a change of 1.04 J/m², against a bar of 0.45 and 0.54 for predicting no change"}}, "known_limit": "Against measurements of liquid metals on crystals with a gap, this method's works of separation did worse than predicting no change. They are those of ideal, clean faces, and can be many times the measured ones, above all on diamond, SiC and nitrides.", "warnings": ["Nothing tests how far the two crystals would react in time, or whether this interface could be grown. Other faces, endings or oxygen contents can give very different values."], "caution": "Some of these results are doubtful; see the notes after them.", "substrate": {"formula": "CdP2", "space_group": "Pna2_1", "lattice_lengths_A": [9.919, 5.402, 5.17], "face": "(100)", "cells_in_the_ending": 1, "outer_planes_before_relaxing": "Cd, P at 0.3 Å, P₂ at 1.5 Å, P at 2.7 Å", "on_the_relaxed_bare_face": "each element's outermost atom lies at a depth of 0.0 Å for P and 0.3 Å for Cd", "hse06_gap_eV": 2.12, "r2scan_rvv10_gap_without_spin_orbit_coupling_eV": 1.6, "spin_orbit_coupling_included": true, "bare_ionisation_energy_eV": 5.06, "bare_electron_affinity_eV": 2.94}, "film": {"formula": "Hf3Si2", "space_group": "P4/mbm", "lattice_lengths_A": [6.986, 6.986, 3.644], "face": "(110)", "cells_in_the_ending": 1, "outer_planes_before_relaxing": "Hf, Hf₂ at 0.8 Å, Hf at 1.5 Å, Si at 2.0 Å", "on_the_relaxed_bare_face": "each element's outermost atom lies at a depth of 0.0 Å for Hf and 1.9 Å for Si", "note": "The lattice lengths are the unstrained crystal's, and the bare levels the strained film's.", "bare_work_function_eV": 4.15}, "fit": "3 cells of Hf₃Si₂(110) on 4 of CdP₂(100), with [1-10] along [001], in 111.7 Å² and 186 atoms; the film is strained by +4.7% and −1.2% in the plane and −0.7% along its normal", "values": {"electron_barrier_eV": 0.97, "hole_barrier_eV": 1.15, "work_of_separation_J_per_m2": 3.1, "shortest_distance_across_A": 2.43, "interface_dipole_eV": 0.24}, "standard_errors": {}, "definitions": {"electron_barrier_eV": "The substrate's conduction edge less the Fermi level.", "hole_barrier_eV": "The Fermi level less the substrate's valence edge.", "work_of_separation_J_per_m2": "The energy to part the interface into two relaxed slabs, with the film still strained.", "shortest_distance_across_A": "The shortest distance between an atom of the substrate and one of the film.", "interface_dipole_eV": "How far joining raises the film's levels against the substrate's, from where a common vacuum level puts them."}, "search": ["the learned potential PET-MAD, with D3's dispersion, relaxed 30 placings of 3 pairs of endings, and has a work of separation of 3.12 J/m² for this one", "CdP₂ ends, before relaxing and in one cell of its face, in Cd, P at 0.3 Å, P₂ at 1.5 Å, P at 2.7 Å", "Hf₃Si₂ ends, before relaxing and in one cell of its face, in Hf, Hf₂ at 0.8 Å, Hf at 1.5 Å, Si at 2.0 Å"], "other_endings": ["in the same DFT with Hf₃Si₂ ending in Si, Hf at 0.5 Å, Hf₂ at 1.2 Å, Hf at 2.0 Å, which ranks 1.09 J/m² behind: electron barrier 1.06 eV, hole barrier 1.05 eV, dipole +0.37 eV and work of separation 2.07 J/m², with a bare work function of 4.38 eV for Hf₃Si₂ and Si–P nearest across (its joined cell's furthest atom, of P, moved 1.62 Å; less sure, for a rearranged joined cell and the start of a reaction or of mixing)"], "bonding": "shortest distance across 2.43 Å (Hf–P, the film's atom first); contacts within 1.17 times their covalent radii and 0.7 Å of both atoms' shortest: Hf–P 21.5 per nm² at 2.43–3.08 Å, Hf–Cd 9.8 per nm² at 2.90–3.15 Å", "structure": {"cell_A": [[10.34, 0.0, 0.0], [0.0, 10.805, 0.0], [0.0, 0.0, 46.08]], "symbols": "Cd P P P P Cd Cd P P P P Cd Cd P P P P Cd Cd P P P P Cd Cd P P P P Cd Cd P P P P Cd Cd P P P P Cd Cd P P P P Cd Cd P P P P Cd Cd P P P P Cd Cd P P P P Cd Cd P P P P Cd Cd P P P P Cd Cd P P P P Cd Cd P P P P Cd Cd P P P P Cd Si Hf Hf Si Si Si Hf Hf Hf Hf Si Hf Hf Si Si Si Hf Hf Hf Hf Si Hf Hf Si Si Si Hf Hf Hf Hf Si Hf Hf Si Si Si Hf Hf Hf Hf Si Hf Hf Si Si Si Hf Hf Hf Hf Si Hf Hf Si Si Si Hf Hf Hf Hf Si Hf Hf Si Si Si Hf Hf Hf Hf Si Hf Hf Si Si Si Hf Hf Hf Hf Si Hf Hf Si Si Si Hf Hf Hf Hf", "substrate_atoms": 96, "positions_from_the_learned_potential_A": [[2.79, 0.64, 6.99], [4.52, 2.5, 6.7], [3.41, 3.84, 7.99], [0.71, 1.5, 8.14], [1.79, 3.02, 9.25], [0.01, 4.85, 9.59], [2.59, 2.16, 11.48], [4.38, 0.32, 11.82], [3.36, 4.18, 12.94], [0.77, 1.23, 13.07], [1.79, 5.08, 14.19], [0.0, 3.24, 14.53], [2.59, 0.54, 16.44], [4.38, 2.38, 16.78], [3.36, 3.93, 17.9], [0.77, 1.48, 18.03], [1.79, 3.02, 19.15], [0.0, 4.86, 19.49], [2.95, 2.08, 21.19], [5.1, 0.78, 21.59], [3.69, 4.24, 22.74], [0.7, 1.68, 22.52], [1.85, 4.38, 24.07], [9.44, 2.61, 24.34], [2.79, 6.05, 6.99], [4.52, 7.9, 6.7], [3.41, 9.24, 7.99], [0.71, 6.9, 8.14], [1.79, 8.42, 9.25], [0.01, 10.25, 9.59], [2.59, 7.56, 11.48], [4.38, 5.72, 11.82], [3.36, 9.58, 12.94], [0.77, 6.63, 13.07], [1.79, 10.49, 14.19], [0.0, 8.64, 14.53], [2.59, 5.94, 16.44], [4.38, 7.79, 16.78], [3.36, 9.33, 17.9], [0.77, 6.88, 18.03], [1.79, 8.42, 19.15], [0.0, 10.26, 19.49], [2.46, 7.2, 21.25], [4.57, 5.98, 21.83], [2.75, 9.71, 23.64], [0.78, 5.89, 22.86], [1.79, 0.76, 24.16], [0.64, 8.03, 24.03], [7.96, 0.64, 6.99], [9.69, 2.5, 6.7], [8.58, 3.84, 7.99], [5.88, 1.5, 8.14], [6.96, 3.02, 9.25], [5.18, 4.85, 9.59], [7.76, 2.16, 11.48], [9.55, 0.32, 11.82], [8.53, 4.18, 12.94], [5.94, 1.23, 13.07], [6.96, 5.08, 14.19], [5.17, 3.24, 14.53], [7.76, 0.54, 16.44], [9.55, 2.38, 16.78], [8.53, 3.93, 17.9], [5.94, 1.48, 18.03], [6.96, 3.02, 19.15], [5.17, 4.86, 19.49], [7.55, 1.69, 21.25], [9.59, 0.28, 21.68], [8.02, 3.99, 22.64], [7.12, 0.81, 24.58], [7.4, 4.54, 24.69], [5.52, 2.61, 23.37], [7.96, 6.05, 6.99], [9.69, 7.9, 6.7], [8.58, 9.24, 7.99], [5.88, 6.9, 8.14], [6.96, 8.42, 9.25], [5.18, 10.25, 9.59], [7.76, 7.56, 11.48], [9.55, 5.72, 11.82], [8.53, 9.58, 12.94], [5.94, 6.63, 13.07], [6.96, 10.49, 14.19], [5.17, 8.64, 14.53], [7.76, 5.94, 16.44], [9.55, 7.79, 16.78], [8.53, 9.33, 17.9], [5.94, 6.88, 18.03], [6.96, 8.42, 19.15], [5.17, 10.26, 19.49], [7.62, 7.64, 21.64], [9.23, 5.54, 21.72], [9.14, 9.37, 22.9], [5.72, 7.2, 23.54], [9.16, 9.82, 25.07], [5.5, 9.74, 23.18], [4.02, 9.85, 39.38], [5.8, 0.85, 38.28], [2.23, 0.85, 38.28], [7.92, 9.85, 38.24], [0.12, 9.85, 38.24], [4.02, 9.85, 37.04], [9.19, 0.85, 36.62], [1.44, 9.85, 35.82], [6.6, 9.85, 35.82], [4.02, 0.85, 35.06], [9.19, 9.85, 34.59], [0.64, 0.84, 33.39], [7.4, 0.85, 33.39], [2.74, 9.85, 33.39], [5.3, 9.86, 33.39], [9.19, 9.85, 32.17], [4.02, 0.85, 31.7], [6.61, 9.85, 30.93], [1.44, 9.85, 30.93], [9.2, 0.86, 30.18], [4.01, 9.85, 29.73], [5.81, 0.83, 28.54], [2.24, 0.86, 28.5], [7.92, 9.85, 28.51], [0.12, 9.87, 28.51], [4.02, 9.86, 27.32], [9.14, 0.88, 26.84], [1.39, 9.92, 26.09], [6.6, 9.71, 26.12], [4.15, 0.77, 25.37], [4.02, 2.65, 39.38], [5.8, 4.45, 38.28], [2.23, 4.45, 38.28], [7.92, 2.65, 38.24], [0.12, 2.65, 38.24], [4.02, 2.65, 37.04], [9.19, 4.45, 36.62], [1.44, 2.65, 35.82], [6.6, 2.65, 35.82], [4.02, 4.45, 35.06], [9.19, 2.65, 34.59], [0.64, 4.44, 33.39], [7.4, 4.46, 33.39], [2.74, 2.65, 33.39], [5.3, 2.66, 33.39], [9.19, 2.65, 32.17], [4.02, 4.45, 31.7], [6.61, 2.65, 30.93], [1.44, 2.65, 30.93], [9.21, 4.45, 30.17], [4.03, 2.65, 29.71], [5.79, 4.47, 28.5], [2.27, 4.44, 28.48], [7.91, 2.68, 28.51], [0.15, 2.66, 28.46], [4.03, 2.63, 27.26], [9.19, 4.46, 26.81], [1.57, 2.64, 26.0], [6.59, 2.65, 26.16], [4.18, 4.49, 25.37], [4.02, 6.25, 39.38], [5.8, 8.05, 38.28], [2.23, 8.05, 38.28], [7.92, 6.25, 38.24], [0.12, 6.25, 38.24], [4.02, 6.25, 37.04], [9.19, 8.05, 36.62], [1.44, 6.25, 35.82], [6.6, 6.25, 35.82], [4.02, 8.05, 35.06], [9.19, 6.25, 34.59], [0.64, 8.04, 33.39], [7.4, 8.06, 33.39], [2.74, 6.25, 33.39], [5.3, 6.26, 33.39], [9.19, 6.25, 32.17], [4.02, 8.05, 31.7], [6.61, 6.25, 30.93], [1.44, 6.25, 30.93], [9.2, 8.04, 30.17], [4.01, 6.26, 29.71], [5.79, 8.05, 28.53], [2.22, 8.05, 28.48], [7.9, 6.24, 28.47], [0.17, 6.22, 28.47], [4.01, 6.29, 27.27], [9.22, 8.02, 26.87], [1.51, 6.12, 26.02], [6.56, 6.42, 26.01], [3.96, 8.13, 25.33]], "relaxed_positions_A": [[2.79, 0.64, 6.99], [4.52, 2.5, 6.7], [3.41, 3.84, 7.99], [0.71, 1.5, 8.14], [1.79, 3.02, 9.25], [0.01, 4.85, 9.59], [2.59, 2.16, 11.48], [4.38, 0.32, 11.82], [3.36, 4.18, 12.94], [0.77, 1.23, 13.07], [1.79, 5.08, 14.19], [0.0, 3.24, 14.53], [2.59, 0.54, 16.44], [4.38, 2.38, 16.78], [3.36, 3.93, 17.9], [0.77, 1.48, 18.03], [1.79, 3.02, 19.15], [0.0, 4.86, 19.49], [2.93, 2.17, 21.26], [5.05, 0.77, 21.65], [3.45, 4.34, 22.78], [0.69, 1.61, 22.54], [1.02, 4.46, 24.79], [9.34, 2.46, 24.34], [2.79, 6.05, 6.99], [4.52, 7.9, 6.7], [3.41, 9.24, 7.99], [0.71, 6.9, 8.14], [1.79, 8.42, 9.25], [0.01, 10.25, 9.59], [2.59, 7.56, 11.48], [4.38, 5.72, 11.82], [3.36, 9.58, 12.94], [0.77, 6.63, 13.07], [1.79, 10.49, 14.19], [0.0, 8.64, 14.53], [2.59, 5.94, 16.44], [4.38, 7.79, 16.78], [3.36, 9.33, 17.9], [0.77, 6.88, 18.03], [1.79, 8.42, 19.15], [0.0, 10.26, 19.49], [2.62, 7.23, 21.22], [4.65, 5.87, 21.84], [2.79, 9.67, 23.66], [0.92, 5.51, 22.77], [1.75, 0.66, 24.16], [0.8, 7.84, 23.82], [7.96, 0.64, 6.99], [9.69, 2.5, 6.7], [8.58, 3.84, 7.99], [5.88, 1.5, 8.14], [6.96, 3.02, 9.25], [5.18, 4.85, 9.59], [7.76, 2.16, 11.48], [9.55, 0.32, 11.82], [8.53, 4.18, 12.94], [5.94, 1.23, 13.07], [6.96, 5.08, 14.19], [5.17, 3.24, 14.53], [7.76, 0.54, 16.44], [9.55, 2.38, 16.78], [8.53, 3.93, 17.9], [5.94, 1.48, 18.03], [6.96, 3.02, 19.15], [5.17, 4.86, 19.49], [7.47, 1.67, 21.29], [9.54, 0.22, 21.7], [8.01, 3.99, 22.62], [7.13, 0.76, 24.59], [7.44, 4.5, 24.68], [5.43, 2.74, 23.37], [7.96, 6.05, 6.99], [9.69, 7.9, 6.7], [8.58, 9.24, 7.99], [5.88, 6.9, 8.14], [6.96, 8.42, 9.25], [5.18, 10.25, 9.59], [7.76, 7.56, 11.48], [9.55, 5.72, 11.82], [8.53, 9.58, 12.94], [5.94, 6.63, 13.07], [6.96, 10.49, 14.19], [5.17, 8.64, 14.53], [7.76, 5.94, 16.44], [9.55, 7.79, 16.78], [8.53, 9.33, 17.9], [5.94, 6.88, 18.03], [6.96, 8.42, 19.15], [5.17, 10.26, 19.49], [7.61, 7.61, 21.64], [9.26, 5.54, 21.75], [9.23, 9.26, 22.89], [5.69, 7.13, 23.53], [9.1, 9.71, 25.05], [5.57, 9.67, 23.19], [3.97, 9.8, 39.44], [5.75, 0.79, 38.33], [2.19, 0.79, 38.34], [7.87, 9.8, 38.3], [0.08, 9.8, 38.3], [3.97, 9.8, 37.1], [9.14, 0.79, 36.68], [1.39, 9.79, 35.88], [6.55, 9.8, 35.88], [3.97, 0.8, 35.12], [9.14, 9.8, 34.65], [0.59, 0.79, 33.44], [7.36, 0.8, 33.44], [2.69, 9.79, 33.44], [5.26, 9.81, 33.44], [9.15, 9.8, 32.23], [3.97, 0.79, 31.76], [6.56, 9.8, 30.99], [1.39, 9.8, 30.99], [9.13, 0.81, 30.21], [3.98, 9.8, 29.78], [5.76, 0.79, 28.55], [2.2, 0.77, 28.56], [7.86, 9.8, 28.56], [0.06, 9.81, 28.55], [3.98, 9.8, 27.34], [9.08, 0.79, 26.86], [1.32, 9.81, 26.09], [6.55, 9.67, 26.16], [4.14, 0.7, 25.31], [3.97, 2.59, 39.44], [5.75, 4.39, 38.33], [2.19, 4.39, 38.34], [7.87, 2.59, 38.3], [0.08, 2.59, 38.3], [3.97, 2.6, 37.1], [9.14, 4.39, 36.68], [1.39, 2.59, 35.88], [6.55, 2.59, 35.88], [3.97, 4.4, 35.12], [9.14, 2.6, 34.65], [0.59, 4.39, 33.44], [7.36, 4.4, 33.44], [2.69, 2.59, 33.44], [5.26, 2.6, 33.44], [9.15, 2.59, 32.23], [3.97, 4.4, 31.76], [6.56, 2.59, 30.99], [1.39, 2.6, 30.99], [9.15, 4.4, 30.2], [3.98, 2.59, 29.75], [5.72, 4.41, 28.52], [2.21, 4.38, 28.53], [7.86, 2.63, 28.51], [0.1, 2.59, 28.51], [3.97, 2.56, 27.27], [9.22, 4.42, 26.77], [1.47, 2.35, 26.12], [6.54, 2.63, 26.15], [3.79, 4.43, 25.35], [3.97, 6.2, 39.44], [5.75, 8.0, 38.33], [2.19, 8.0, 38.34], [7.87, 6.2, 38.3], [0.08, 6.19, 38.3], [3.97, 6.2, 37.1], [9.14, 8.0, 36.68], [1.39, 6.19, 35.88], [6.55, 6.2, 35.88], [3.97, 8.0, 35.12], [9.14, 6.2, 34.65], [0.59, 7.99, 33.44], [7.36, 8.0, 33.44], [2.69, 6.19, 33.44], [5.26, 6.21, 33.44], [9.15, 6.2, 32.23], [3.97, 8.0, 31.76], [6.56, 6.19, 30.99], [1.39, 6.2, 30.99], [9.14, 7.99, 30.22], [3.97, 6.2, 29.77], [5.76, 7.99, 28.54], [2.18, 8.03, 28.57], [7.85, 6.16, 28.49], [0.09, 6.17, 28.55], [3.98, 6.23, 27.32], [9.14, 7.98, 26.91], [1.44, 6.36, 26.24], [6.5, 6.35, 26.01], [3.98, 8.07, 25.33]], "largest_force_eV_per_A": 0.028}, "notes_on_the_results": {"warnings": ["The joined cell has rearranged, moving an atom of P in CdP₂ by 2.5 Å, and another search could end elsewhere.", "The crystals have begun to react or mix, and the values include that. These atoms have lost at least half of their shortest bonds to their own crystal, and are bonded to the other: 5 P of CdP₂ (from P to Hf)."]}, "run_times": ["structure search with the learned potential PET-MAD and D3 (186 atoms): 290 s on 16 vCPUs (Intel Xeon).", "r²SCAN+rVV10 potentials and edges of a bulk crystal in our DFT code (12 atoms): 7 s on 16 vCPUs (AMD EPYC).", "HSE06 band edges of a bulk crystal in our DFT code (12 atoms): 13 s on 16 vCPUs (AMD EPYC).", "r²SCAN+rVV10 relaxation of a slab in our DFT code, 5 runs (90 to 186 atoms): 63 to 1,763 s each on 16 vCPUs (AMD EPYC, Intel Xeon).", "r²SCAN+rVV10 single point of a slab in our DFT code, 2 runs (186 atoms): 704 to 1,041 s each on 60 vCPUs (Intel Xeon).", "r²SCAN+rVV10 single point of a slab in our DFT code, 3 runs (90 to 96 atoms): 108 to 218 s each on 16 vCPUs (AMD EPYC)."]}